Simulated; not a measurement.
{"formula": "Ba5P8", "space_group": "C2/m", "property": "Bader charges", "method": {"name": "r²SCAN+rVV10, with Bader's analysis of the density", "program": "our DFT code", "known_error": "In our tests on over 100 crystals, our DFT code's and VASP's mean charges of an element differed by 0.01 e in the median, and by about 0.3 e at most, in perchlorates, where our DFT code's match a calculation with all the electrons."}, "notes": ["Sites are numbered by element in the order of the structure's list, and are given only where an element's atoms differ by 0.05 e or more.", "A Bader charge is not an oxidation state: in a salt it's usually smaller, and in an alloy it also counts how the atoms share the space.", "Our own script averages the atoms' charges, and gives any maximum of the density on a bond between two like atoms of a non-metal or metalloid to those atoms."], "caution": "The crystal's structure or ground state is in some doubt; see the notes after the results.", "structure": {"cell": {"a": 7.588, "b": 12.985, "c": 8.203, "beta": 108.06}, "sites": [["Ba", "2a", 0, 0, 0], ["Ba", "4g", 0, 0.3225, 0], ["Ba", "4h", 0, 0.1645, 0.5], ["P", "4i", 0.3016, 0, 0.7364], ["P", "4i", 0.4481, 0, 0.3416], ["P", "8j", 0.216, 0.359, 0.7292]], "relaxed_in": "r²SCAN+rVV10", "starting_structure": "a guess, made by putting other elements into another crystal's structure, and relaxing or resizing it with learned potentials"}, "values": {"mean_charges_e": {"Ba": 1.35, "P": -0.84}, "charges_of_unlike_sites_e": {"P1": -1.1, "P2": -0.03, "P3": -1.12}, "mean_basin_volumes_Å3": {"Ba": 28.8, "P": 30.0}}, "ground_state": {"method": "r²SCAN+rVV10", "program": "our DFT code", "energy_above_hull_meV_per_atom": 89, "magnetic_order": "none"}, "notes_on_the_results": {"notes": ["The remaining notes are on the crystal's structure and ground state.", "At its size, the gap in r²SCAN+rVV10 is typically 20 to 40% too narrow, by our tests, and can be under half the real one."]}, "run_times": {"this_property": ["Our DFT code, r²SCAN+rVV10 single point with Bader charges (13 atoms, 96 k-points): 6 s on 16 vCPUs (AMD EPYC)."]}}